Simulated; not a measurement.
{"material": "Imm2 Cu₂GeTe₃(010) on Pa-3 PtP₂(100)", "family": "metals on semiconductors and insulators", "design": {"substrate": "PtP2", "film": "Cu2GeTe3", "fit": 1}, "method": "One abrupt interface between two stoichiometric slabs in vacuum, at 0 K, with the film strained to the substrate. Indices are on the axes of each space group's standard setting. Each crystal was relaxed beforehand in r²SCAN+rVV10 in VASP. The learned potential PET-MAD ranked its faces and endings, and with D3 chose the arrangement, and but for magnetic metals and some other magnets set the film's thinning and inner displacements and each slab's far face, which DFT holds as they are. r²SCAN+rVV10 in our DFT code (PAW, 480 eV, dipole correction) relaxed up to 6 Å on each side of the interface, and the same atoms of each slab alone, for up to three pairs of endings. The values are those of the pair with the highest work of separation less the cost of its two cuts, which is the potential's less what the bare slabs gain in DFT. Band edges are those of the unstrained bulk crystals in HSE06, plus any spin–orbit shift from r²SCAN in VASP, lined up by the atoms' potentials in each slab's middle, and followed to the interface along any field there.", "check_against_measurements": {"summary": "The barriers were compared with published measurements on 249 pairs, whatever face was measured and with a pair's two barriers related by its measured gap, and were 0.45 eV off for electrons and 0.53 for holes (root mean square), with the largest misses on wide gaps. Their differences between two substrates under one metal beat predicting none, though for electrons only narrowly without the gaps of over 5 eV, but those between two metals on one substrate didn't: they were 0.44 eV off against 0.38, though 70% of those measured at 0.2 eV or more had the right sign. The works were compared with those of 62 pairs, mostly from liquid drops on ceramics or glass and then raised by 28% (the median by which the solid metals' calculated surface energies exceed their liquids' measured surface tensions), and were 0.76 J/m² too high on average, most of all on nitrides, SiC and diamond, and their differences were worse than predicting none (1.04 against 0.54 J/m²). The dipole is unchecked. Where two metals' barriers were calculated to differ by 0.65 eV or more, the measured difference was typically a third of that, so a ranking of metals is the calculation's, and may not hold in real contacts. The 25 electron barriers that were calculated at 0.6 eV or less, with 1.5 eV or more for holes, were 0.5 eV too low on average. About a fifth of the library was added after this comparison: most of its magnets, ordered alloys and semimetals, every crystal of over 24 atoms, and those with Pr, Nd or a noble gas. Eleven electron barriers with those metals, seven of them Cr's, were then 0.77 eV off, or 0.43 without Cr on BN, which was 2.2 eV too low. Three more were stopped unfinished.", "properties": {"electron barrier": {"bar": "missed, with an error in a change of substrate of 0.63 eV, against a bar of 0.40 and 1.31 for predicting no change", "least_change_taken_as_resolved": "0.65 eV"}, "hole barrier": {"bar": "missed, with an error in a change of substrate of 0.80 eV, against a bar of 0.40 and 1.71 for predicting no change", "least_change_taken_as_resolved": "0.8 eV"}}, "failed": {"a barrier's change between two metals on one substrate": "an error of 0.44 eV, against a bar of 0.40 and 0.38 for predicting no change", "work of separation": "an error in a change of 1.04 J/m², against a bar of 0.45 and 0.54 for predicting no change"}}, "known_limit": "Against measurements of liquid metals on crystals with a gap, this method's works of separation did worse than predicting no change. They are those of ideal, clean faces, and can be many times the measured ones, above all on diamond, SiC and nitrides.", "warnings": ["Nothing tests how far the two crystals would react in time, or whether this interface could be grown. Other faces, endings or oxygen contents can give very different values."], "caution": "Some of these results are doubtful; see the notes after them.", "substrate": {"formula": "PtP2", "space_group": "Pa-3", "lattice_lengths_A": [5.713, 5.713, 5.713], "face": "(100)", "cells_in_the_ending": 1, "outer_planes_before_relaxing": "P₂, Pt₂ at 0.6 Å, P₂ at 1.3 Å, P₂ at 2.9 Å", "on_the_relaxed_bare_face": "each element's outermost atom lies at a depth of 0.0 Å for P and 0.7 Å for Pt", "hse06_gap_eV": 1.76, "r2scan_rvv10_gap_without_spin_orbit_coupling_eV": 1.41, "spin_orbit_coupling_included": true, "bare_ionisation_energy_eV": 6.14, "bare_electron_affinity_eV": 4.38}, "film": {"formula": "Cu2GeTe3", "space_group": "Imm2", "lattice_lengths_A": [4.28, 12.592, 5.886], "face": "(010)", "cells_in_the_ending": 1, "outer_planes_before_relaxing": "CuTe, GeTe at 2.2 Å", "on_the_relaxed_bare_face": "each element's outermost atom lies at a depth of 0.0 Å for Te, 0.7 Å for Cu and 2.3 Å for Ge", "note": "The lattice lengths are the unstrained crystal's, and the bare levels the strained film's.", "bare_work_function_eV": 4.65}, "fit": "4 cells of Cu₂GeTe₃(010) on 3 of PtP₂(100), with [001] along [010], in 97.9 Å² and 192 atoms; the film is strained by +0.1% and −2.9% in the plane and +1.5% along its normal", "values": {"electron_barrier_eV": 0.98, "hole_barrier_eV": 0.78, "work_of_separation_J_per_m2": 1.12, "shortest_distance_across_A": 2.23, "interface_dipole_eV": -0.71}, "standard_errors": {}, "definitions": {"electron_barrier_eV": "The substrate's conduction edge less the Fermi level.", "hole_barrier_eV": "The Fermi level less the substrate's valence edge.", "work_of_separation_J_per_m2": "The energy to part the interface into two relaxed slabs, with the film still strained.", "shortest_distance_across_A": "The shortest distance between an atom of the substrate and one of the film.", "interface_dipole_eV": "How far joining raises the film's levels against the substrate's, from where a common vacuum level puts them."}, "search": ["the learned potential PET-MAD, with D3's dispersion, relaxed 32 placings, and has a work of separation of 1.18 J/m² for this one", "PtP₂ ends, before relaxing and in one cell of its face, in P₂, Pt₂ at 0.6 Å, P₂ at 1.3 Å, P₂ at 2.9 Å", "Cu₂GeTe₃ ends, before relaxing and in one cell of its face, in CuTe, GeTe at 2.2 Å"], "other_endings": [], "bonding": "shortest distance across 2.23 Å (Cu–P, the film's atom first); contacts within 1.17 times their covalent radii and 0.7 Å of both atoms' shortest: Cu–P 3.1 per nm² at 2.23–2.37 Å, Te–P 2.0 per nm² at 2.61–2.68 Å, Cu–Pt 3.1 per nm² at 2.62–2.88 Å, Te–Pt 4.1 per nm² at 2.74–3.14 Å", "structure": {"cell_A": [[5.713, 0.0, 0.0], [0.0, 17.139, 0.0], [0.0, 0.0, 48.0]], "symbols": "P P Pt Pt P P P P Pt Pt P P P P Pt Pt P P P P Pt Pt P P P P Pt Pt P P P P Pt Pt P P P P Pt Pt P P P P Pt Pt P P P P Pt Pt P P P P Pt Pt P P P P Pt Pt P P P P Pt Pt P P P P Pt Pt P P P P Pt Pt P P P P Pt Pt P P P P Pt Pt P P P P Pt Pt P P P P Pt Pt P P P P Pt Pt P P P P Pt Pt P P P P Pt Pt P P P P Pt Pt P P P P Pt Pt P P P P Pt Pt P P Te Cu Ge Te Cu Te Te Cu Ge Te Cu Te Te Cu Ge Te Cu Te Te Cu Ge Te Cu Te Te Cu Ge Te Cu Te Te Cu Ge Te Cu Te Te Cu Ge Te Cu Te Te Cu Ge Te Cu Te", "substrate_atoms": 144, "positions_from_the_learned_potential_A": [[3.55, 3.59, 7.02], [5.02, 0.73, 7.02], [5.67, 2.86, 7.7], [2.9, 0.0, 7.7], [2.22, 2.24, 8.12], [0.63, 5.1, 8.12], [3.49, 5.07, 9.85], [5.08, 2.22, 9.84], [0.0, 17.13, 10.46], [2.85, 2.85, 10.46], [2.22, 0.64, 11.06], [0.64, 3.49, 11.06], [3.48, 3.48, 12.67], [5.08, 0.63, 12.67], [0.0, 2.86, 13.3], [2.86, 0.0, 13.3], [2.23, 2.23, 13.92], [0.63, 5.08, 13.92], [3.48, 5.08, 15.53], [5.08, 2.23, 15.53], [0.0, 0.0, 16.15], [2.86, 2.86, 16.15], [2.23, 0.63, 16.78], [0.63, 3.48, 16.78], [3.48, 3.48, 18.38], [5.08, 0.63, 18.38], [0.0, 2.86, 19.01], [2.86, 0.0, 19.01], [2.23, 2.23, 19.64], [0.63, 5.08, 19.64], [3.48, 5.08, 21.24], [5.08, 2.23, 21.24], [0.0, 0.0, 21.87], [2.86, 2.86, 21.87], [2.23, 0.63, 22.49], [0.63, 3.48, 22.49], [3.49, 3.49, 24.1], [5.09, 0.63, 24.09], [5.71, 2.85, 24.71], [2.86, 0.01, 24.72], [2.22, 2.24, 25.35], [0.62, 5.07, 25.34], [3.41, 5.09, 26.99], [5.08, 2.22, 26.96], [0.05, 17.14, 27.53], [2.83, 2.85, 27.56], [2.22, 0.63, 28.15], [0.61, 3.45, 28.23], [3.55, 9.3, 7.02], [5.02, 6.44, 7.02], [5.67, 8.57, 7.7], [2.9, 5.72, 7.7], [2.22, 7.95, 8.12], [0.63, 10.81, 8.12], [3.49, 10.79, 9.85], [5.08, 7.93, 9.84], [0.0, 5.71, 10.46], [2.85, 8.56, 10.46], [2.22, 6.35, 11.06], [0.64, 9.2, 11.06], [3.48, 9.2, 12.67], [5.08, 6.34, 12.67], [0.0, 8.57, 13.3], [2.86, 5.71, 13.3], [2.23, 7.94, 13.92], [0.63, 10.8, 13.92], [3.48, 10.8, 15.53], [5.08, 7.94, 15.53], [0.0, 5.71, 16.15], [2.86, 8.57, 16.15], [2.23, 6.34, 16.78], [0.63, 9.2, 16.78], [3.48, 9.2, 18.38], [5.08, 6.34, 18.38], [0.0, 8.57, 19.01], [2.86, 5.71, 19.01], [2.23, 7.94, 19.64], [0.63, 10.8, 19.64], [3.48, 10.8, 21.24], [5.08, 7.94, 21.24], [0.0, 5.71, 21.87], [2.86, 8.57, 21.87], [2.23, 6.34, 22.49], [0.63, 9.2, 22.49], [3.48, 9.19, 24.1], [5.08, 6.33, 24.09], [5.7, 8.55, 24.72], [2.84, 5.71, 24.72], [2.21, 7.93, 25.35], [0.64, 10.78, 25.32], [3.53, 10.75, 26.99], [5.07, 7.88, 27.0], [5.67, 5.66, 27.52], [2.81, 8.48, 27.56], [2.08, 6.31, 28.24], [0.63, 9.22, 28.19], [3.55, 15.01, 7.02], [5.02, 12.15, 7.02], [5.67, 14.29, 7.7], [2.9, 11.43, 7.7], [2.22, 13.67, 8.12], [0.63, 16.52, 8.12], [3.49, 16.5, 9.85], [5.08, 13.64, 9.84], [0.0, 11.42, 10.46], [2.85, 14.28, 10.46], [2.22, 12.06, 11.06], [0.64, 14.92, 11.06], [3.48, 14.91, 12.67], [5.08, 12.05, 12.67], [0.0, 14.28, 13.3], [2.86, 11.43, 13.3], [2.23, 13.65, 13.92], [0.63, 16.51, 13.92], [3.48, 16.51, 15.53], [5.08, 13.65, 15.53], [0.0, 11.43, 16.15], [2.86, 14.28, 16.15], [2.23, 12.05, 16.78], [0.63, 14.91, 16.78], [3.48, 14.91, 18.38], [5.08, 12.05, 18.38], [0.0, 14.28, 19.01], [2.86, 11.43, 19.01], [2.23, 13.65, 19.64], [0.63, 16.51, 19.64], [3.48, 16.51, 21.24], [5.08, 13.65, 21.24], [0.0, 11.43, 21.87], [2.86, 14.28, 21.87], [2.23, 12.05, 22.49], [0.63, 14.91, 22.49], [3.5, 14.92, 24.08], [5.09, 12.05, 24.09], [0.0, 14.27, 24.7], [2.87, 11.41, 24.72], [2.22, 13.64, 25.28], [0.63, 16.5, 25.32], [3.52, 16.49, 26.94], [5.1, 13.65, 26.97], [0.04, 11.39, 27.52], [2.84, 14.28, 27.43], [2.22, 12.14, 28.08], [0.64, 14.93, 28.21], [0.56, 6.03, 40.98], [1.67, 3.88, 40.31], [5.12, 6.03, 38.69], [3.5, 3.88, 38.61], [2.1, 3.88, 36.49], [0.76, 6.03, 36.45], [3.59, 3.89, 34.42], [4.96, 6.01, 34.39], [2.2, 3.86, 32.22], [0.59, 6.0, 32.21], [5.01, 5.98, 30.03], [3.86, 8.26, 30.1], [0.56, 10.31, 40.98], [1.67, 8.17, 40.31], [5.12, 10.31, 38.69], [3.5, 8.17, 38.61], [2.1, 8.17, 36.49], [0.76, 10.31, 36.45], [3.6, 8.15, 34.42], [4.92, 10.29, 34.43], [2.24, 8.13, 32.2], [0.66, 10.31, 32.3], [5.41, 10.29, 29.96], [3.78, 12.31, 30.18], [0.56, 14.6, 40.98], [1.67, 12.45, 40.31], [5.12, 14.6, 38.69], [3.5, 12.45, 38.61], [2.1, 12.45, 36.49], [0.76, 14.6, 36.45], [3.64, 12.47, 34.48], [4.96, 14.62, 34.42], [2.21, 12.47, 32.33], [0.57, 14.64, 32.24], [5.01, 14.59, 30.0], [3.74, 16.91, 30.13], [0.56, 1.74, 40.98], [1.67, 16.74, 40.31], [5.12, 1.74, 38.69], [3.5, 16.74, 38.61], [2.1, 16.74, 36.49], [0.76, 1.74, 36.45], [3.62, 16.75, 34.47], [4.94, 1.76, 34.41], [2.21, 16.8, 32.31], [0.58, 1.75, 32.22], [5.43, 1.8, 29.75], [3.73, 3.76, 30.1]], "relaxed_positions_A": [[3.55, 3.59, 7.02], [5.02, 0.73, 7.02], [5.67, 2.86, 7.7], [2.9, 0.0, 7.7], [2.22, 2.24, 8.12], [0.63, 5.1, 8.12], [3.49, 5.07, 9.85], [5.08, 2.22, 9.84], [0.0, 17.13, 10.46], [2.85, 2.85, 10.46], [2.22, 0.64, 11.06], [0.64, 3.49, 11.06], [3.48, 3.48, 12.67], [5.08, 0.63, 12.67], [0.0, 2.86, 13.3], [2.86, 0.0, 13.3], [2.23, 2.23, 13.92], [0.63, 5.08, 13.92], [3.48, 5.08, 15.53], [5.08, 2.23, 15.53], [0.0, 0.0, 16.15], [2.86, 2.86, 16.15], [2.23, 0.63, 16.78], [0.63, 3.48, 16.78], [3.48, 3.48, 18.38], [5.08, 0.63, 18.38], [0.0, 2.86, 19.01], [2.86, 0.0, 19.01], [2.23, 2.23, 19.64], [0.63, 5.08, 19.64], [3.48, 5.08, 21.24], [5.08, 2.23, 21.24], [0.0, 0.0, 21.87], [2.86, 2.86, 21.87], [2.23, 0.63, 22.49], [0.63, 3.48, 22.49], [3.49, 3.49, 24.1], [5.09, 0.63, 24.1], [5.71, 2.85, 24.71], [2.86, 0.01, 24.72], [2.22, 2.23, 25.36], [0.62, 5.07, 25.34], [3.42, 5.11, 26.99], [5.08, 2.24, 26.96], [-0.0, 17.15, 27.57], [2.83, 2.87, 27.57], [2.2, 0.67, 28.18], [0.61, 3.47, 28.22], [3.55, 9.3, 7.02], [5.02, 6.44, 7.02], [5.67, 8.57, 7.7], [2.9, 5.72, 7.7], [2.22, 7.95, 8.12], [0.63, 10.81, 8.12], [3.49, 10.79, 9.85], [5.08, 7.93, 9.84], [0.0, 5.71, 10.46], [2.85, 8.56, 10.46], [2.22, 6.35, 11.06], [0.64, 9.2, 11.06], [3.48, 9.2, 12.67], [5.08, 6.34, 12.67], [0.0, 8.57, 13.3], [2.86, 5.71, 13.3], [2.23, 7.94, 13.92], [0.63, 10.8, 13.92], [3.48, 10.8, 15.53], [5.08, 7.94, 15.53], [0.0, 5.71, 16.15], [2.86, 8.57, 16.15], [2.23, 6.34, 16.78], [0.63, 9.2, 16.78], [3.48, 9.2, 18.38], [5.08, 6.34, 18.38], [0.0, 8.57, 19.01], [2.86, 5.71, 19.01], [2.23, 7.94, 19.64], [0.63, 10.8, 19.64], [3.48, 10.8, 21.24], [5.08, 7.94, 21.24], [0.0, 5.71, 21.87], [2.86, 8.57, 21.87], [2.23, 6.34, 22.49], [0.63, 9.2, 22.49], [3.48, 9.19, 24.1], [5.07, 6.34, 24.1], [5.71, 8.56, 24.73], [2.84, 5.71, 24.72], [2.21, 7.93, 25.36], [0.64, 10.78, 25.35], [3.5, 10.76, 26.97], [5.07, 7.91, 26.99], [5.68, 5.68, 27.51], [2.82, 8.51, 27.56], [2.08, 6.32, 28.24], [0.64, 9.22, 28.2], [3.55, 15.01, 7.02], [5.02, 12.15, 7.02], [5.67, 14.29, 7.7], [2.9, 11.43, 7.7], [2.22, 13.67, 8.12], [0.63, 16.52, 8.12], [3.49, 16.5, 9.85], [5.08, 13.64, 9.84], [0.0, 11.42, 10.46], [2.85, 14.28, 10.46], [2.22, 12.06, 11.06], [0.64, 14.92, 11.06], [3.48, 14.91, 12.67], [5.08, 12.05, 12.67], [0.0, 14.28, 13.3], [2.86, 11.43, 13.3], [2.23, 13.65, 13.92], [0.63, 16.51, 13.92], [3.48, 16.51, 15.53], [5.08, 13.65, 15.53], [0.0, 11.43, 16.15], [2.86, 14.28, 16.15], [2.23, 12.05, 16.78], [0.63, 14.91, 16.78], [3.48, 14.91, 18.38], [5.08, 12.05, 18.38], [0.0, 14.28, 19.01], [2.86, 11.43, 19.01], [2.23, 13.65, 19.64], [0.63, 16.51, 19.64], [3.48, 16.51, 21.24], [5.08, 13.65, 21.24], [0.0, 11.43, 21.87], [2.86, 14.28, 21.87], [2.23, 12.05, 22.49], [0.63, 14.91, 22.49], [3.5, 14.93, 24.09], [5.09, 12.05, 24.1], [0.01, 14.28, 24.72], [2.86, 11.41, 24.73], [2.23, 13.65, 25.31], [0.64, 16.51, 25.36], [3.48, 16.52, 26.95], [5.1, 13.68, 26.97], [-0.0, 11.42, 27.55], [2.83, 14.3, 27.46], [2.21, 12.14, 28.08], [0.62, 14.94, 28.25], [0.48, 6.03, 41.01], [1.6, 3.88, 40.34], [5.04, 6.03, 38.72], [3.42, 3.88, 38.64], [2.02, 3.88, 36.52], [0.68, 6.03, 36.48], [3.53, 3.89, 34.46], [4.89, 6.01, 34.43], [2.17, 3.83, 32.22], [0.53, 5.99, 32.27], [5.04, 5.97, 30.04], [3.87, 8.25, 30.09], [0.48, 10.31, 41.01], [1.6, 8.17, 40.34], [5.04, 10.31, 38.72], [3.42, 8.17, 38.64], [2.02, 8.17, 36.52], [0.68, 10.31, 36.48], [3.53, 8.14, 34.45], [4.83, 10.3, 34.49], [2.18, 8.18, 32.2], [0.6, 10.38, 32.39], [5.51, 10.2, 30.01], [3.95, 12.24, 30.03], [0.48, 14.6, 41.01], [1.6, 12.45, 40.34], [5.04, 14.6, 38.72], [3.42, 12.45, 38.64], [2.02, 12.45, 36.52], [0.68, 14.6, 36.48], [3.51, 12.45, 34.49], [4.76, 14.61, 34.57], [2.19, 12.56, 32.22], [0.38, 14.63, 32.43], [5.08, 14.58, 30.1], [3.94, 16.95, 30.03], [0.48, 1.74, 41.01], [1.6, 16.74, 40.34], [5.04, 1.74, 38.72], [3.42, 16.74, 38.64], [2.02, 16.74, 36.52], [0.68, 1.74, 36.48], [3.49, 16.77, 34.49], [4.86, 1.75, 34.45], [2.19, 16.69, 32.2], [0.57, 1.7, 32.3], [5.61, 1.85, 29.79], [3.76, 3.73, 30.08]], "largest_force_eV_per_A": 0.064}, "notes_on_the_results": {"warnings": ["Alone, the slab of PtP₂ has states deep in its gap, as a face that isn't fully reconstructed does. Its bare levels, the dipole and the work may therefore be far from a real surface's, and so may the line-up where the crystals hardly bond."]}, "run_times": ["structure search with the learned potential PET-MAD and D3 (192 atoms): 326 s on 16 vCPUs (AMD EPYC).", "r²SCAN+rVV10 potentials and edges of a bulk crystal in our DFT code (12 atoms): 4 s on 16 vCPUs (AMD EPYC).", "HSE06 band edges of a bulk crystal in our DFT code (12 atoms): 7 s on 16 vCPUs (AMD EPYC).", "r²SCAN+rVV10 relaxation of a slab in our DFT code, 3 runs (48 to 192 atoms): 78 to 1,519 s each on 16 vCPUs (Intel Xeon).", "r²SCAN+rVV10 single point of a slab in our DFT code, 3 runs (48 to 192 atoms): 104 to 643 s each on 16 vCPUs (Intel Xeon)."]}